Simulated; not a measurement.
{"property": "binding of a point defect to a dislocation", "host": "Ta", "host_structure": "bcc", "dislocation": "1/2⟨111⟩ 71° mixed dislocation", "burgers_vector": "1/2⟨111⟩, 2.84 Å long", "line": "⟨111⟩", "glide_plane": "{110}", "defect": "Hf in place of Ta", "series": ["Substitutes for Ta, and its vacancy, at the 1/2⟨111⟩ 71° mixed dislocation in Ta, by defect", "Hf in place of Ta at the dislocations of Ta, by dislocation", "Substitutional Hf at the 1/2⟨111⟩ 71° mixed dislocation in bcc elements, by host"], "definition": "The defect's energy in the perfect crystal less that at its best place found at the core, each over the same cell without it, so that a positive value means attraction. The defect is defined by the atoms added and removed, and may take any shape.", "cell": "A periodic cell of 414 atoms, 8.5 Å long along the line, has two straight dislocations of opposite sign. Each lies 19 Å from the nearest other, and the cell was strained to cancel its mean normal stresses across the line, which leaves shear stresses of up to 0.2 GPa. One dislocation takes the defect.", "method": "Plane-wave PAW DFT in our DFT code, at 0 K, with no vibrations or spin–orbit coupling. Every run has a cutoff of 330 eV (the middle of its fade, and below the program's default for many elements), with our DFT code's larger frozen core for Ta, and Gaussian smearing of 0.25 eV. PBEsol relaxed the structures, at its own lattice. The values in r²SCAN and RPBE are single points on those, scaled to each one's own volume. Each supercell's energy follows our DFT code's search for lower electronic states, magnetic ones included. The reference is a perfect supercell of 216 atoms with the same length along the line. Forces are under 0.02 eV/Å, with the atoms over 11 Å across the line from the defect held, on a 1×1×2 k-mesh that is shifted by a quarter step. Half-shifted meshes of 2×2×7 and 3×3×7 in the two cells, run from the same moments with no new search, change PBEsol's binding by +0.00 eV, which is added to each method's value. They also decide between places within 0.08 eV.", "search": "At the core the learned potential PET-MAD made 33 relaxations, from unlike sites and from random leaps. DFT relaxed 5 structures: the lowest of those and some sites picked for their strain or bonding. The perfect crystal was searched likewise, with 1 in DFT.", "known_errors": "This kind of calculation narrowly missed its check against measurements. r²SCAN gave 9 of 13 bindings within a factor of 1.5 (median error 18%), while H in Al, N in Fe, O in Ta and Ag in Al were 36 to 70% too weak. Differences between like cases had 13 of 16 signs right, but a median error of 53%, where 50% was allowed. That covers only the hosts Al, Fe, Ni, Cu, Ag, Ta and W. In a test with embedded-atom potentials, this cell bound a vacancy 14% more strongly in W and 15% more strongly in Fe than a cell over twice as wide. In 5 DFT repeats, a line at least half as long again changed the binding by 0.015 eV (3%) on average. In 11 random cases, a search twice as wide and from another seed changed none by over 0.03 eV (3%). On nine bindings in Al, Cu, Mo and W, eight of them in smaller cells, r²SCAN in VASP differed by 0.012 eV (2%) on average, and by at most 0.035 eV (9%). On 27 in Al, Nb and Ta it differed by 0.029 eV (4%) on average, and most for Fe, whose moments differed too: by 0.12 eV (14%) in Ta, and by 0.23 eV in Nb, where our DFT code found no binding. In 58 tests of r²SCAN, PBEsol and RPBE on small cells, these settings gave forces within 0.5% of those at 600 eV with the default cores.", "binding_energy_eV": {"PBEsol": 0.45, "r²SCAN": 0.44, "RPBE": 0.43}, "agreement": "All find attraction. They span 0.02 eV, or 5% of their mean size.", "second_code": {"about": "r²SCAN single points on the same structures and k-points, in VASP at 520 eV with its own PAW files and from the same starting moments, without the finer meshes' correction.", "binding_eV": {"VASP": 0.43, "our DFT code": 0.44}}, "by_place": {"about": "PBEsol's binding at each unlike place that it relaxed, on the relaxations' mesh, plus the finer meshes' change of the best place's binding. So the other rows can be 0.1 eV off.", "columns": ["x from the core's middle (Å)", "y", "the clean site's volume (% over the crystal's)", "nearest atoms", "binding (eV)"], "rows": [[-1.4, 1.9, 9.8, "14 Ta at 2.87–3.58 Å", 0.45], [-4.3, 2.0, 4.0, "13 Ta at 2.85–3.43 Å", 0.23], [-2.6, -12.3, -0.2, "14 Ta at 2.87–3.29 Å", 0.01, "between the dislocations"], [1.2, -0.6, -4.3, "11 Ta at 2.64–3.25 Å", -0.05], [-1.2, -0.6, -4.4, "11 Ta at 2.64–3.25 Å", -0.05]]}, "structures_in_PBEsol": {"about": "Of the main states. Atoms are given in Å from the guest, with z along the line, and at the core y normal to {110}. The crystal's nearest neighbours are 2.84 Å apart. A Löwdin charge depends on its basis, and suits only a comparison of the two places.", "clean_core": {"atoms_unlike_the_crystal's_by_common_neighbour_analysis_in_2.84_ang_of_line": {"other": 4}}, "at_the_core": {"ang_from_the_core's_middle": 2.3, "side": "away from the extra half-plane (stretched)", "clean_site's_Voronoi_volume_percent_over_the_crystal's": 9.8, "nearest_atoms": "14 Ta at 2.87–3.58 Å", "ang_off_its_site": 0.07, "host_atoms_that_moved_over_0.3_bonds": 0, "Lowdin_charge_e": 0.0, "moment_added_to_the_cell_muB": 0.0, "atoms": ["Hf 0.00 0.00 0.00", "Ta 0.23 -2.51 -1.37", "Ta 1.48 2.32 -0.83", "Ta -0.04 -0.01 2.89", "Ta -0.07 -0.02 -2.90", "Ta -1.41 2.34 0.98", "Ta 0.23 -2.51 1.49", "Ta -3.02 0.15 -1.05", "Ta -2.21 -2.30 0.62", "Ta -1.38 2.31 -1.88", "Ta 3.05 0.03 1.22", "Ta 1.45 2.27 2.02", "Ta 3.01 0.03 -1.63", "Ta -3.00 0.15 1.80", "Ta 2.60 -2.45 -0.30", "Ta -2.21 -2.28 -2.22"]}, "in_the_perfect_crystal": {"nearest_atoms": "14 Ta at 2.88–3.28 Å", "ang_off_its_site": 0.0, "host_atoms_that_moved_over_0.3_bonds": 0, "Lowdin_charge_e": -0.06, "moment_added_to_the_cell_muB": 0.0, "atoms": ["Hf 0.00 0.00 0.00", "Ta 0.00 0.00 -2.88", "Ta 0.00 0.00 2.88", "Ta -2.73 0.00 -0.96", "Ta 2.73 0.00 0.96", "Ta 1.37 -2.36 -0.96", "Ta -1.37 2.36 0.96", "Ta -1.37 -2.36 0.97", "Ta 1.37 2.36 -0.97", "Ta -1.34 -2.32 -1.89", "Ta 1.34 -2.32 1.89", "Ta 1.34 2.32 1.89", "Ta -1.34 2.32 -1.89", "Ta 2.68 0.00 -1.89", "Ta -2.68 0.00 1.89"]}}, "run_times": ["PBEsol relaxation of the host alone in the dipole's cell, with a search for lower electronic states, in our DFT code (414 atoms): 94 s on one H200.", "a search of a defect's sites and shapes, with the learned potential PET-MAD, 2 runs (216 to 414 atoms): 63 to 152 s each on 16 vCPUs (AMD EPYC).", "PBEsol relaxation of the defect in the dipole's cell, with a search for lower electronic states, in our DFT code, 5 runs (414 atoms): 80 to 87 s each on one H100.", "PBEsol single point of the host alone in the dipole's cell, on a finer mesh, in our DFT code (414 atoms): 33 s on one H200.", "PBEsol single point of the defect in the dipole's cell, on a finer mesh, in our DFT code (414 atoms): 35 s on one H100.", "r²SCAN single point of the defect in the dipole's cell, with a search for lower electronic states, in our DFT code (414 atoms): 126 s on one H100.", "r²SCAN single point of the host alone in the dipole's cell, with a search for lower electronic states, in our DFT code (414 atoms): 128 s on one H100.", "RPBE single point of the defect in the dipole's cell, with a search for lower electronic states, in our DFT code (414 atoms): 69 s on one H100.", "RPBE single point of the host alone in the dipole's cell, with a search for lower electronic states, in our DFT code (414 atoms): 69 s on one H200.", "PBEsol relaxation of the host alone in the perfect supercell, with a search for lower electronic states, in our DFT code (216 atoms): 680 s on 16 vCPUs (AMD EPYC).", "PBEsol relaxation of the defect in the perfect supercell, with a search for lower electronic states, in our DFT code (216 atoms): 28 s on one H100.", "PBEsol single point of the host alone in the perfect supercell, on a finer mesh, in our DFT code (216 atoms): 20 s on one H200.", "PBEsol single point of the defect in the perfect supercell, on a finer mesh, in our DFT code (216 atoms): 23 s on one H100.", "r²SCAN single point of the defect in the perfect supercell, with a search for lower electronic states, in our DFT code (216 atoms): 41 s on one H100.", "r²SCAN single point of the host alone in the perfect supercell, with a search for lower electronic states, in our DFT code (216 atoms): 1,587 s on 16 vCPUs (AMD EPYC).", "RPBE single point of the defect in the perfect supercell, with a search for lower electronic states, in our DFT code (216 atoms): 25 s on one H100.", "RPBE single point of the host alone in the perfect supercell, with a search for lower electronic states, in our DFT code (216 atoms): 688 s on 16 vCPUs (AMD EPYC)."]}